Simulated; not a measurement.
{"property": "how strain changes a point defect's energies", "host": "α-Al2O3", "formula": "Al2O3", "defect": "Cl on a site of O paired with Y on a site of Al", "symbol": "Cl_O–Y_Al", "method": "Plane-wave PAW DFT, in a supercell of 190 sites with one k-point away from Γ, Gaussian smearing of 0.01 eV and no symmetry, at 0 K and without vibrations, dispersion or spin–orbit coupling. Each charge starts from its own lowest site, structure and spin, which a search of many sites, rebonded shapes and random moves had found in r²SCAN and HSE06, without strain and with an older build. HSE06 relaxed the atoms to 0.005 eV/Å without strain, and to 0.01 at each strain of the series. DD-r²SCAN and r²SCAN each moved the atoms again, without strain. Each method has its own lattice and elastic constants, and its cutoff's middle is 510 eV in HSE06, 570 eV in DD-r²SCAN and 570 eV in r²SCAN. DD-r²SCAN is a dielectric-dependent global hybrid on r²SCAN, whose 32.2% of exact exchange is the inverse of r²SCAN's optical permittivity. G₀W₀ gives only the slope of the host's gap, on r²SCAN's orbitals and lattice and among 4×4×4 k-points. Each relaxed cell was searched for lower electronic states, with an open shell's net spin held. A strained one starts from the unstrained structure and magnetic order, so another form may come lower under strain. Dipoles come from the stress less the perfect supercell's, averaged over the defect's own symmetry. Charged formation energies have Kumagai and Oba's correction, with r²SCAN's static permittivity and its slope in the strain. Their dipoles take the band edge's own slope, in place of the program's estimated offset.", "known_error": "Against measurements, and as a share of their mean size, HSE06 missed the volumes of 12 dopants in Si, Ge, GaAs and diamond by 20% on average, the pressure shifts of 16 levels in Si, Ge, GaAs and InP by 19%, and the traceless dipoles of 6 defects in Si and diamond by 26%, with every clear sign right. Most of those levels' shifts are largely the band's own. No other host was checked, and so no oxide or nitride.", "definitions": "Strain and stress are positive in tension. The conventional cell's a lies along x and its b in the plane of x and y, and tensors are listed as xx, yy, zz, yz, xz and xy. The elastic dipole is minus the formation energy's slope in the strain, with the atoms' chemical potentials fixed. The relaxation volume is that energy's slope in the pressure, where 1 Å³ is 6.24 meV/GPa. It's the crystal's change of volume at a fixed number of sites. An atom's listed neighbours are only its nearest, and may leave out bonds that are over about a tenth longer. A charged defect's values depend on where its electrons go, and have the Fermi level tied to the valence band's top unless they name the conduction band. Where a strain splits either edge, dipoles and slopes take its mean, while the series takes the highest valence state and the lowest conduction one. Under biaxial strain the crystal is a film on the named plane with a free face, and under uniaxial stress a bar along the named direction with free sides, both by linear elasticity. Slopes are for the printed orientation under each equivalent plane or direction. The series takes at each sign the one that lowers the energy most, as if the defect could turn. Each charge is oriented and turned by itself, so the difference of two charges' printed slopes needn't be a level's. The values hold only for the printed form and its copies under the host's symmetry. Any form on an unlike site or along an unlike bond wasn't strained, though it can lie close in energy and have slopes of the other sign.", "notes": ["By the search it can also take the charge -1, at which it wasn't strained.", "All the methods share a supercell and k-point that needn't have the host's symmetry. Where an unpaired electron has nearly equal orbitals to choose from, that can pick one or turn the dipole."], "host_crystal": {"space_group": "R-3c", "a_b_c_Å": {"HSE06": [4.753, 4.753, 12.98], "DD-r²SCAN": [4.719, 4.719, 12.89], "r²SCAN": [4.759, 4.759, 12.996]}, "volume_per_atom_Å3": {"HSE06": 8.46, "DD-r²SCAN": 8.29, "r²SCAN": 8.5}, "bulk_modulus_GPa": {"HSE06": 258, "DD-r²SCAN": 277, "r²SCAN": 255}, "elastic_constants_in_HSE06_GPa": {"C11": 500, "C12": 166, "C13": 121, "C14": 21, "C24": -21, "C33": 503, "C44": 150, "C56": 21, "C66": 167}, "band_gap_eV": {"HSE06": 8.17, "DD-r²SCAN": 10.51, "r²SCAN": 7.15}, "gap_under_pressure_meV_per_GPa": {"HSE06": 51.3, "DD-r²SCAN": 50.2, "r²SCAN": 49.6, "G₀W₀": 56.8}, "dipole_to_add_per_unit_charge_for_the_conduction_band_in_HSE06_eV": [17.6, 17.6, 5.3, 0.0, 0.0, 0.0]}, "states": [{"charge": 2, "net_spin_μB": 1, "structure_in_HSE06": {"point_group_within_0.04_Å": "1", "in_words": "One Cl has 3 Al at 2.14 to 2.25 Å and 1 Y at 2.55 Å, and lies on a site of O, which in the perfect crystal has 4 neighbours at a mean 1.91 Å. One Y has 3 O at 2.07 to 2.08 Å, 2 O at 2.36 to 2.41 Å, 1 Cl at 2.55 Å, 2 O at 2.77 Å and 1 Al at 2.90 Å, and lies 0.58 Å from a site of Al, which in the perfect crystal has 6 neighbours at a mean 1.91 Å. The host's other largest moves are O by 0.58 Å, Al by 0.39 Å, O by 0.34 Å and Al by 0.32 Å. The largest moments, in μB, are 0.61 on O and 0.18 on O.", "nearest_atoms_Å": ["Y -0.88 0.01 -0.92", "Cl 0.88 -0.01 0.92", "O 0.18 -1.74 -1.21", "O 0.40 1.61 -1.28", "O -2.93 0.18 -1.27", "Al 1.82 -1.64 1.95", "Al 1.88 1.62 -0.05", "Al -0.85 -0.07 2.35", "O -1.51 1.25 0.99", "O -1.47 -1.32 1.00", "O -1.61 -1.33 -3.23", "O -1.38 1.39 -3.27", "Al -3.17 1.38 0.24", "O -4.73 1.40 -1.01"]}, "Bader_charges_and_volumes_in_HSE06": "Cl -0.87 e and 16.4 Å³; Y +2.20 e and 10.9 Å³; the perfect host's Al +2.59 e and 3.1 Å³; the perfect host's O -1.72 e and 12.0 Å³", "elastic_dipole_eV": {"HSE06": [38.0, 36.9, 43.8, -8.8, -2.4, 3.0], "DD-r²SCAN": [41.5, 39.9, 46.1, -9.6, -2.8, 3.1], "r²SCAN": [38.5, 37.3, 43.0, -8.2, -2.0, 2.6]}, "relaxation_volume_Å3": {"HSE06": 24.7, "DD-r²SCAN": 24.7, "r²SCAN": 24.9}, "relaxation_volume_with_the_Fermi_level_at_the_conduction_band_Å3": {"HSE06": 41.1, "DD-r²SCAN": 40.8, "r²SCAN": 40.8}, "slopes_of_the_formation_energy": {"meV_per_%_of_biaxial_strain": {"(0 0 1)": {"HSE06": -538, "DD-r²SCAN": -591, "r²SCAN": -555}}, "meV_per_%_of_strain_under_uniaxial_stress": {"[1 0 0]": {"HSE06": -212, "DD-r²SCAN": -237, "r²SCAN": -219}, "[0 1 0]": {"HSE06": -139, "DD-r²SCAN": -155, "r²SCAN": -152}, "[1 1 0]": {"HSE06": -214, "DD-r²SCAN": -234, "r²SCAN": -216}}}}, {"charge": 1, "net_spin_μB": 0, "structure_in_HSE06": {"point_group_within_0.1_Å": "1", "in_words": "One Y has 3 O at 2.01 to 2.07 Å, 2 O at 2.39 to 2.47 Å, 1 Cl at 2.54 Å and 2 O at 2.74 to 2.81 Å, and lies 0.59 Å from a site of Al, which in the perfect crystal has 6 neighbours at a mean 1.91 Å. One Cl has 3 Al at 2.14 to 2.24 Å and 1 Y at 2.54 Å, and lies 0.16 Å from a site of O, which in the perfect crystal has 4 neighbours at a mean 1.91 Å. The host's other largest moves are O by 0.43 Å, Al by 0.41 Å, O by 0.39 Å and Al by 0.33 Å.", "nearest_atoms_Å": ["Cl -0.43 -0.73 0.94", "Y 0.43 0.73 -0.94", "O 1.47 2.43 -1.22", "O -1.61 0.77 -1.21", "O 1.24 -1.15 -1.27", "Al -2.32 -0.71 1.96", "Al 0.49 -2.41 -0.05", "Al 0.39 0.82 2.34", "O 1.85 0.73 0.99", "O -0.41 1.98 1.01", "O 1.93 0.59 -3.23", "O -0.36 2.12 -3.25"]}, "Bader_charges_and_volumes_in_HSE06": "Y +2.18 e and 10.8 Å³; Cl -0.88 e and 16.4 Å³", "elastic_dipole_eV": {"HSE06": [38.3, 40.5, 32.6, 5.4, -5.8, 0.2], "DD-r²SCAN": [41.1, 43.4, 34.0, 5.7, -6.1, 0.2], "r²SCAN": [38.6, 40.8, 32.5, 5.3, -5.7, 0.1]}, "relaxation_volume_Å3": {"HSE06": 23.0, "DD-r²SCAN": 22.8, "r²SCAN": 23.3}, "relaxation_volume_with_the_Fermi_level_at_the_conduction_band_Å3": {"HSE06": 31.2, "DD-r²SCAN": 30.8, "r²SCAN": 31.3}, "slopes_of_the_formation_energy": {"meV_per_%_of_biaxial_strain": {"(0 0 1)": {"HSE06": -630, "DD-r²SCAN": -681, "r²SCAN": -641}}, "meV_per_%_of_strain_under_uniaxial_stress": {"[1 0 0]": {"HSE06": -197, "DD-r²SCAN": -214, "r²SCAN": -202}, "[0 1 0]": {"HSE06": -222, "DD-r²SCAN": -242, "r²SCAN": -228}, "[1 1 0]": {"HSE06": -244, "DD-r²SCAN": -265, "r²SCAN": -249}}}}], "levels": [{"transition": "(+2/+1)", "notes": ["In r²SCAN it lies outside the gap."], "above_the_valence_band_eV": {"HSE06": 0.29, "DD-r²SCAN": 1.26, "r²SCAN": -0.3}, "growth_of_its_distance_from_the_valence_band_meV_per_GPa": {"HSE06": -11, "DD-r²SCAN": -12, "r²SCAN": -10}, "growth_of_its_distance_from_the_conduction_band_meV_per_GPa": {"HSE06": 62, "DD-r²SCAN": 62, "r²SCAN": 60}}], "agreement_of_the_methods": "Each of the defect's volumes and slopes has 3 methods. Of the 14 that aren't close to zero, they agree on every sign, and their range is a median 8% of the largest size. They agree on the order of the charges' volumes.", "series_in_HSE06": {"hydrostatic_pressure": {"volume_change_%": [-1.5, 0.0, 1.5], "pressure_GPa": [3.99, 0.0, -3.74], "band_gap_eV": [8.369, 8.17, 7.973], "charge_+2": {"change_in_formation_energy_meV": [597, 0, -586], "the_same_at_the_conduction_band_meV": [995, 0, -980], "mean_distance_from_Cl_to_its_3_nearest_Al_Å": [2.168, 2.18, 2.192], "mean_distance_from_Y_to_its_3_nearest_O_Å": [2.069, 2.078, 2.087]}, "charge_+1": {"change_in_formation_energy_meV": [558, 0, -546], "the_same_at_the_conduction_band_meV": [757, 0, -743], "mean_distance_from_Y_to_its_3_nearest_O_Å": [2.04, 2.048, 2.057], "mean_distance_from_Cl_to_its_3_nearest_Al_Å": [2.166, 2.179, 2.191]}, "(+2/+1)_above_the_valence_band_eV": [0.247, 0.286, 0.325]}, "biaxial_strain_on_(0 0 1)": {"strain_%": [-2.0, -1.0, 0.0, 1.0, 2.0], "stress_GPa": [-13.01, -6.29, 0.0, 5.88, 11.37], "volume_change_per_unit_strain": 1.52, "band_gap_eV": [8.594, 8.408, 8.17, 7.843, 7.519], "rise_of_the_valence_top_beyond_its_mean_slope_meV": [222, 88, 0, -2, -6], "charge_+2": {"change_in_formation_energy_meV": [1531, 716, 0, -549, -1110], "the_same_at_the_conduction_band_meV": [2379, 1192, 0, -1203, -2412], "mean_distance_from_Cl_to_its_3_nearest_Al_Å": [2.155, 2.168, 2.18, 2.193, 2.206], "mean_distance_from_Y_to_its_3_nearest_O_Å": [2.053, 2.066, 2.078, 2.089, 2.1]}, "charge_+1": {"change_in_formation_energy_meV": [1521, 727, 0, -622, -1229], "the_same_at_the_conduction_band_meV": [1945, 965, 0, -949, -1880], "mean_distance_from_Y_to_its_3_nearest_O_Å": [2.023, 2.036, 2.048, 2.061, 2.075], "mean_distance_from_Cl_to_its_3_nearest_Al_Å": [2.153, 2.166, 2.179, 2.192, 2.205]}, "(+2/+1)_above_the_valence_band_eV": [0.276, 0.297, 0.286, 0.213, 0.167]}, "uniaxial_stress_along_[1 0 0]_unless_another_is_named": {"strain_%": [-1.0, 0.0, 1.0], "stress_GPa": [-4.3, 0.0, 4.23], "volume_change_per_unit_strain": 0.53, "band_gap_eV": [8.242, 8.17, 8.053], "rise_of_the_valence_top_beyond_its_mean_slope_meV": [40, 0, 0], "charge_+2": {"direction": ["[0 1 0]", null, "[1 1 0]"], "change_in_formation_energy_meV": [218, 0, -212], "the_same_at_the_conduction_band_meV": [363, 0, -446], "mean_distance_from_Cl_to_its_3_nearest_Al_Å": [2.178, 2.18, 2.187], "mean_distance_from_Y_to_its_3_nearest_O_Å": [2.074, 2.078, 2.082]}, "charge_+1": {"direction": ["[1 0 0]", null, "[1 1 0]"], "change_in_formation_energy_meV": [237, 0, -244], "the_same_at_the_conduction_band_meV": [309, 0, -361], "mean_distance_from_Y_to_its_3_nearest_O_Å": [2.044, 2.048, 2.054], "mean_distance_from_Cl_to_its_3_nearest_Al_Å": [2.177, 2.179, 2.184]}, "(+2/+1)_above_the_valence_band_eV": [0.304, 0.286, 0.254]}}, "run_times": ["HSE06 relaxation and search for lower states of the perfect supercell, in the DFT code (190 atoms): 35 s on one H200.", "HSE06 relaxation and search for lower states, in the DFT code, 2 runs (190 atoms): 37 to 44 s each on one H100.", "HSE06 relaxations and searches for lower states under strain of the perfect supercell, in the DFT code (190 atoms): 43 s on one H100.", "HSE06 relaxations and searches for lower states under strain of the perfect supercell, in the DFT code, 4 runs (190 atoms): 38 to 74 s each on one H200.", "HSE06 relaxations and searches for lower states under strain, in the DFT code, 2 runs (190 atoms): 158 to 203 s each on one H100.", "DD-r²SCAN relaxation and search for lower states of the perfect supercell, in the DFT code (190 atoms): 36 s on one H200.", "DD-r²SCAN relaxation and search for lower states, in the DFT code, 2 runs (190 atoms): 38 to 49 s each on one H100.", "r²SCAN relaxation and search for lower states of the perfect supercell, in the DFT code (190 atoms): 118 s on 8 vCPUs (AMD EPYC).", "r²SCAN relaxation and search for lower states, in the DFT code, 2 runs (190 atoms): 249 to 349 s each on 8 vCPUs (AMD EPYC 9755)."]}